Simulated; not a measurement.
{"material": "amorphous Al₅₁Y₂₉Si₂₀ oxide", "family": "silicate, aluminate and oxynitride glasses", "design": {"Al": 51, "Mg": 0, "Sr": 0, "La": 0, "Y": 29, "Sc": 0, "Ta": 0, "Ti": 0, "nitrogen": 0}, "nominal_atomic_percent": {"Al": 19.61, "Y": 11.15, "Si": 7.69, "O": 61.54}, "method": "One small cell of this glass, which a learned potential quenched from the melt. r²SCAN in the DFT code relaxed the atoms without spin, in a cell whose volume the potential had set, and HSE06 was run on the result. A gap lies between a cell's highest filled and lowest empty levels at Γ, so tail and defect states count. The formation energy is from the elements' crystals and O₂ and N₂ molecules, with no correction. The quench is many orders of magnitude faster than any real melt's, and the glass has no hydrogen or pores, so a deposited film may be denser or lighter. This composition may crystallise or unmix when it is really melted.", "check_against_measurements": "None of these values has been checked against measurements.", "atoms_in_the_cell": {"Al": 15, "O": 48, "Si": 6, "Y": 9}, "shows_crystalline_order": false, "formation_energy_ev_per_atom": -3.291, "r2scan_gap_ev": 4.447, "hse06_gap_ev": 5.519, "relaxation": {"converged": true, "steps": 5, "energy_change_ev": -0.069, "largest_force_left_ev_per_angstrom": 0.05}, "structure_from_the_learned_potential": {"cubic_cell_side_angstrom": 10.018, "positions_angstrom": {"Al": [[5.447, 1.321, 7.127], [5.13, 3.39, 4.793], [8.599, 4.045, 9.669], [1.451, 5.831, 8.209], [7.091, 1.36, 9.838], [4.299, 0.465, 3.394], [8.284, 6.263, 7.298], [3.184, 5.776, 6.111], [6.539, 3.928, 7.463], [0.347, 9.863, 7.536], [0.046, 5.651, 5.276], [1.465, 4.855, 0.959], [2.127, 6.824, 3.468], [9.916, 3.62, 3.522], [7.409, 5.561, 4.621]], "O": [[1.311, 8.391, 3.599], [7.567, 4.731, 1.088], [1.739, 6.172, 5.062], [4.976, 2.056, 3.634], [1.214, 6.121, 2.208], [8.726, 2.271, 3.317], [6.405, 1.086, 1.396], [9.761, 8.658, 8.768], [4.218, 7.304, 5.575], [0.433, 3.784, 5.199], [9.638, 0.219, 1.803], [3.965, 4.477, 5.355], [10.015, 5.661, 7.186], [0.904, 3.445, 2.086], [7.138, 5.231, 6.393], [2.952, 0.229, 4.478], [0.381, 4.045, 9.631], [3.141, 4.548, 0.389], [3.935, 8.939, 9.284], [8.18, 5.864, 9.119], [1.429, 9.252, 6.286], [2.225, 4.351, 7.547], [8.29, 7.445, 1.285], [8.634, 9.939, 7.011], [6.395, 4.273, 3.948], [1.45, 6.45, 9.813], [7.419, 7.775, 7.638], [8.198, 3.513, 8.004], [7.883, 9.732, 3.591], [4.163, 9.774, 1.768], [8.423, 2.38, 0.332], [5.751, 9.73, 6.598], [7.406, 9.681, 9.509], [3.083, 1.567, 0.165], [0.265, 0.617, 4.417], [5.324, 9.055, 3.843], [2.9, 6.771, 7.617], [8.713, 6.901, 5.52], [6.436, 6.953, 4.068], [0.7, 1.354, 8.291], [5.965, 2.738, 6.229], [8.969, 5.112, 3.829], [3.716, 1.29, 7.347], [5.974, 2.027, 8.682], [5.969, 6.946, 0.558], [1.75, 9.574, 0.582], [3.827, 6.933, 3.026], [5.26, 4.708, 8.454]], "Si": [[9.13, 0.666, 3.252], [4.886, 7.472, 4.102], [7.449, 6.275, 0.534], [3.308, 9.968, 0.391], [1.498, 9.61, 4.65], [8.204, 8.988, 8.314]], "Y": [[4.096, 6.343, 9.592], [0.286, 3.223, 7.257], [6.574, 8.973, 1.746], [7.308, 8.749, 5.442], [3.714, 3.083, 8.743], [0.72, 1.698, 0.535], [0.411, 7.986, 1.08], [3.658, 9.046, 7.061], [6.847, 2.965, 2.326]]}}, "structure_relaxed_by_dft": {"cubic_cell_side_angstrom": 10.018, "positions_angstrom": {"Al": [[5.452, 1.326, 7.124], [5.127, 3.399, 4.785], [8.599, 4.041, 9.683], [1.446, 5.831, 8.202], [7.083, 1.362, 9.825], [4.296, 0.466, 3.397], [8.288, 6.266, 7.299], [3.195, 5.79, 6.106], [6.536, 3.922, 7.467], [0.339, 9.859, 7.527], [0.051, 5.653, 5.273], [1.469, 4.843, 0.956], [2.135, 6.819, 3.472], [9.923, 3.621, 3.526], [7.416, 5.552, 4.621]], "O": [[1.326, 8.398, 3.574], [7.558, 4.738, 1.086], [1.746, 6.177, 5.06], [4.994, 2.053, 3.625], [1.221, 6.119, 2.209], [8.721, 2.271, 3.324], [6.38, 1.066, 1.376], [9.747, 8.664, 8.764], [4.215, 7.339, 5.576], [0.424, 3.786, 5.209], [9.648, 0.23, 1.803], [3.983, 4.502, 5.349], [10.013, 5.673, 7.177], [0.907, 3.433, 2.091], [7.138, 5.232, 6.398], [2.957, 0.233, 4.491], [0.378, 4.023, 9.637], [3.147, 4.55, 0.392], [3.947, 8.956, 9.297], [8.209, 5.882, 9.131], [1.423, 9.237, 6.276], [2.217, 4.34, 7.572], [8.286, 7.451, 1.313], [8.627, 9.941, 6.994], [6.403, 4.265, 3.939], [1.433, 6.44, 9.814], [7.398, 7.774, 7.63], [8.194, 3.526, 8.022], [7.876, 9.741, 3.58], [4.143, 9.75, 1.781], [8.396, 2.385, 0.356], [5.756, 9.741, 6.583], [7.396, 9.686, 9.49], [3.094, 1.564, 0.19], [0.265, 0.608, 4.414], [5.332, 9.057, 3.846], [2.904, 6.763, 7.623], [8.711, 6.908, 5.512], [6.424, 6.947, 4.087], [0.72, 1.341, 8.279], [5.944, 2.747, 6.23], [8.98, 5.12, 3.82], [3.729, 1.261, 7.356], [5.983, 2.049, 8.666], [5.976, 6.943, 0.554], [1.75, 9.567, 0.574], [3.832, 6.929, 3.028], [5.248, 4.706, 8.455]], "Si": [[9.128, 0.675, 3.248], [4.881, 7.478, 4.106], [7.459, 6.287, 0.535], [3.304, 9.97, 0.399], [1.505, 9.601, 4.646], [8.197, 8.988, 8.297]], "Y": [[4.109, 6.306, 9.583], [0.289, 3.233, 7.273], [6.544, 8.973, 1.726], [7.295, 8.733, 5.418], [3.7, 3.073, 8.747], [0.728, 1.696, 0.536], [0.424, 7.981, 1.1], [3.672, 9.067, 7.078], [6.85, 2.954, 2.323]]}}, "run_times": ["a learned potential's quench at 7 K/ps in LAMMPS, 4 melts to a run, 4 runs (398 to 403 atoms): 3,004 to 3,805 s each on 4 vCPUs (AMD EPYC, Intel Xeon).", "a learned potential's quench of 6 small cells in LAMMPS (78 atoms): 220 s on 4 vCPUs (AMD EPYC).", "r²SCAN relaxation, 6 runs (78 atoms): 13 to 44 s each on 16 vCPUs (AMD EPYC).", "r²SCAN single point, 6 runs (78 atoms): 5 to 11 s each on 16 vCPUs (AMD EPYC).", "HSE06 single point, 6 runs (78 atoms): 15 to 39 s each on 16 vCPUs (AMD EPYC, Intel Xeon)."]}